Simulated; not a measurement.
{"material": "P4/nmm BiOCl(001) on Fd-3m La₂Sn₂O₇(100)", "family": "junctions of semiconductors and insulators", "design": {"substrate": "La2Sn2O7", "film": "BiOCl", "fit": 1}, "method": "One abrupt interface between two stoichiometric slabs in vacuum, at 0 K, with the film strained to the substrate. Indices are on the axes of each space group's standard setting. Each crystal was relaxed beforehand in r²SCAN+rVV10 in VASP. The learned potential PET-MAD ranked its faces and endings, and with D3 chose the arrangement, and but for magnetic metals and some other magnets set the film's thinning and inner displacements and each slab's far face, which DFT holds as they are. r²SCAN+rVV10 in our DFT code (PAW, 480 eV, dipole correction) relaxed up to 6 Å on each side of the interface, and the same atoms of each slab alone, for up to three pairs of endings. The values are those of the pair with the highest work of separation less the cost of its two cuts, which is the potential's less what the bare slabs gain in DFT. Band edges are those of the unstrained bulk crystals in HSE06, plus any spin–orbit shift from r²SCAN in VASP, lined up by the atoms' potentials in each slab's middle, and followed to the interface along any field there.", "check_against_measurements": {"summary": "The valence offsets were compared with published measurements on 103 pairs, whatever face was measured, and the conduction offsets on 40, many of them derived from measured gaps. They were 0.91 and 0.93 eV off (root mean square). Half of the valence offsets were within 0.38 eV, but 19 missed by over 1 eV, and the worst by 3.9 eV. Sorted afterwards, those with a face that is said to be made neutral by a partly filled plane, or with a warning of a field, did no better than predicting no change, and those with a gap of over 6 eV were about 1.2 eV off. The work and the dipole are unchecked. About a fifth of the library was added after this comparison: most of its magnets, ordered alloys and semimetals, every crystal of over 24 atoms, and those with Pr, Nd or a noble gas.", "properties": {"valence offset": {"bar": "missed, with a mean error in a change of 0.92 eV, against a bar of 0.35 and 1.76 for predicting no change", "least_change_taken_as_resolved": "0.95 eV"}, "conduction offset": {"bar": "missed, with a mean error in a change of 0.70 eV, against a bar of 0.35 and 1.42 for predicting no change", "least_change_taken_as_resolved": "0.95 eV"}}}, "warnings": ["Nothing tests how far the two crystals would react in time, or whether this interface could be grown. Other faces, endings or oxygen contents can give very different values."], "caution": "Some of these results are doubtful; see the notes after them.", "substrate": {"formula": "La2Sn2O7", "space_group": "Fd-3m", "lattice_lengths_A": [10.705, 10.705, 10.705], "face": "(100)", "cells_in_the_ending": 1, "outer_planes_before_relaxing": "O, LaSn at 1.3 Å, O at 2.2 Å, O₄ at 2.7 Å (the cut goes through a plane of O₅, and leaves it partly filled, with O)", "on_the_relaxed_bare_face": "each element's outermost atom lies at a depth of 0.0 Å for O, 1.2 Å for La and 1.4 Å for Sn", "r2scan_rvv10_gap_without_spin_orbit_coupling_eV": 3.54, "spin_orbit_coupling_included": true, "bare_ionisation_energy_eV": 6.9}, "film": {"formula": "BiOCl", "space_group": "P4/nmm", "lattice_lengths_A": [3.893, 3.893, 7.352], "face": "(001)", "cells_in_the_ending": 1, "outer_planes_before_relaxing": "Cl, Bi at 1.3 Å, O₂ at 2.6 Å", "on_the_relaxed_bare_face": "each element's outermost atom lies at a depth of 0.0 Å for Cl, 1.4 Å for Bi and 2.7 Å for O", "note": "The lattice lengths are the unstrained crystal's, and the bare levels the strained film's.", "r2scan_rvv10_gap_without_spin_orbit_coupling_eV": 3.0, "spin_orbit_coupling_included": true, "bare_ionisation_energy_eV": 8.22}, "fit": "4 cells of BiOCl(001) on 1 of La₂Sn₂O₇(100), with [010] along [011], in 57.3 Å² and 149 atoms; the film is strained by −2.8% and −2.8% in the plane and +4.2% along its normal", "values": {"valence_offset_eV": -0.69, "work_of_separation_J_per_m2": 0.47, "shortest_distance_across_A": 2.38, "interface_dipole_eV": 0.63, "alignment": "staggered (type II), with the lower conduction edge in BiOCl and the higher valence edge in La₂Sn₂O₇"}, "standard_errors": {}, "definitions": {"valence_offset_eV": "The film's valence edge less the substrate's.", "work_of_separation_J_per_m2": "The energy to part the interface into two relaxed slabs, with the film still strained.", "shortest_distance_across_A": "The shortest distance between an atom of the substrate and one of the film.", "interface_dipole_eV": "How far joining raises the film's levels against the substrate's, from where a common vacuum level puts them."}, "search": ["the learned potential PET-MAD, with D3's dispersion, relaxed 30 placings of 3 pairs of endings, and has a work of separation of 0.54 J/m² for this one", "La₂Sn₂O₇ ends, before relaxing and in one cell of its face, in O, LaSn at 1.3 Å, O at 2.2 Å, O₄ at 2.7 Å (the cut goes through a plane of O₅, and leaves it partly filled, with O)", "BiOCl ends, before relaxing and in one cell of its face, in Cl, Bi at 1.3 Å, O₂ at 2.6 Å"], "bonding": "shortest distance across 2.38 Å (Bi–O, the film's atom first); contacts within 1.17 times their covalent radii and 0.7 Å of both atoms' shortest: Bi–O 1.7 per nm² at 2.38 Å, Cl–La 3.5 per nm² at 3.14–3.16 Å", "structure": {"cell_A": [[7.569, 0.0, 0.0], [0.0, 7.569, 0.0], [0.0, 0.0, 56.0]], "symbols": "O La Sn O O O O O O La La Sn Sn O O O O O O O La La Sn Sn O O O O O O O La La Sn Sn O O O O O O O La La Sn Sn O O O O O O O La La Sn Sn O O O O O O O La La Sn Sn O O O O O O La Sn O Cl Bi O O Bi Cl Cl Bi O O Bi Cl Cl Bi O O Bi Cl Cl Bi O O Bi Cl Cl Bi O O Bi Cl Cl Bi O O Bi Cl Cl Bi O O Bi Cl Cl Bi O O Bi Cl Cl Bi O O Bi Cl Cl Bi O O Bi Cl Cl Bi O O Bi Cl Cl Bi O O Bi Cl", "substrate_atoms": 77, "positions_from_the_learned_potential_A": [[2.37, 5.31, 6.56], [0.36, 5.14, 7.78], [3.7, 5.51, 7.95], [4.16, 7.29, 8.64], [0.05, 7.04, 8.81], [2.23, 5.33, 9.27], [5.36, 4.56, 8.53], [2.5, 2.35, 9.14], [0.01, 3.72, 9.64], [5.89, 7.57, 10.27], [2.05, 0.32, 9.94], [1.94, 3.7, 10.47], [5.74, 3.84, 10.44], [3.89, 3.81, 11.27], [3.84, 0.03, 11.56], [6.04, 5.47, 11.57], [1.6, 2.16, 11.76], [6.06, 2.16, 11.52], [1.57, 5.16, 11.84], [0.01, 7.57, 12.17], [3.77, 1.84, 13.01], [3.71, 5.73, 12.95], [0.01, 5.7, 13.02], [0.02, 1.87, 13.02], [0.0, 3.78, 13.86], [3.78, 3.78, 14.34], [1.55, 6.02, 14.34], [6.02, 1.55, 14.34], [1.55, 1.55, 14.34], [6.02, 6.02, 14.34], [3.78, 0.0, 14.82], [1.89, 3.78, 15.68], [5.68, 3.78, 15.68], [5.68, 0.0, 15.68], [1.89, 0.0, 15.68], [0.0, 7.57, 16.54], [7.57, 3.78, 17.01], [2.23, 1.55, 17.01], [5.34, 6.02, 17.01], [2.23, 6.02, 17.01], [5.34, 1.55, 17.01], [3.78, 3.78, 17.49], [0.0, 5.68, 18.35], [0.0, 1.89, 18.35], [3.78, 1.89, 18.35], [3.78, 5.68, 18.35], [3.78, 0.0, 19.21], [0.0, 7.57, 19.69], [5.34, 2.23, 19.69], [2.23, 5.34, 19.69], [5.34, 5.34, 19.69], [2.23, 2.23, 19.69], [0.0, 3.78, 20.17], [5.63, 0.07, 21.08], [1.94, 0.02, 21.04], [1.92, 3.77, 21.01], [5.65, 3.77, 21.02], [3.78, 3.77, 21.85], [3.76, 7.53, 22.45], [5.9, 5.32, 22.44], [1.6, 2.19, 22.26], [6.17, 2.22, 22.23], [1.63, 5.32, 22.48], [7.53, 7.47, 22.76], [3.5, 1.76, 24.08], [3.79, 5.49, 23.77], [7.52, 5.61, 23.57], [0.08, 1.84, 23.59], [0.11, 3.78, 24.39], [4.3, 3.76, 25.16], [6.05, 1.54, 24.83], [1.48, 1.25, 24.86], [6.73, 5.97, 25.45], [4.05, 7.24, 25.36], [6.22, 3.49, 26.26], [5.81, 0.03, 26.13], [6.21, 1.32, 27.51], [6.29, 5.03, 49.44], [0.61, 6.92, 48.01], [6.29, 6.92, 46.72], [0.61, 5.03, 46.72], [6.29, 5.03, 45.43], [0.61, 6.91, 44.03], [6.29, 5.02, 41.74], [0.61, 6.92, 40.36], [6.29, 6.91, 39.06], [0.61, 5.02, 39.06], [6.29, 5.02, 37.76], [0.61, 6.91, 36.37], [6.29, 5.02, 34.08], [0.6, 6.94, 32.73], [6.29, 6.92, 31.42], [0.62, 5.02, 31.46], [6.3, 5.03, 30.24], [0.62, 6.85, 28.7], [2.51, 5.03, 49.44], [4.4, 6.92, 48.01], [2.51, 6.92, 46.72], [4.4, 5.03, 46.72], [2.5, 5.03, 45.43], [4.4, 6.91, 44.03], [2.51, 5.02, 41.74], [4.4, 6.92, 40.36], [2.51, 6.91, 39.06], [4.4, 5.02, 39.06], [2.51, 5.02, 37.76], [4.4, 6.91, 36.37], [2.51, 5.02, 34.08], [4.4, 6.94, 32.73], [2.5, 6.93, 31.43], [4.39, 5.03, 31.45], [2.49, 5.04, 30.17], [4.41, 6.78, 28.65], [6.29, 1.24, 49.44], [0.61, 3.13, 48.01], [6.29, 3.13, 46.72], [0.61, 1.24, 46.72], [6.29, 1.24, 45.43], [0.61, 3.13, 44.03], [6.29, 1.24, 41.74], [0.61, 3.13, 40.36], [6.29, 3.13, 39.06], [0.61, 1.24, 39.06], [6.29, 1.24, 37.76], [0.61, 3.13, 36.37], [6.29, 1.24, 34.08], [0.6, 3.11, 32.72], [6.29, 3.13, 31.42], [0.63, 1.24, 31.39], [6.29, 1.21, 29.94], [0.66, 3.24, 28.64], [2.51, 1.24, 49.44], [4.4, 3.13, 48.01], [2.51, 3.13, 46.72], [4.4, 1.24, 46.72], [2.5, 1.24, 45.43], [4.4, 3.13, 44.03], [2.51, 1.24, 41.74], [4.4, 3.13, 40.36], [2.51, 3.13, 39.06], [4.4, 1.24, 39.06], [2.51, 1.24, 37.76], [4.4, 3.13, 36.37], [2.51, 1.24, 34.08], [4.41, 3.11, 32.7], [2.5, 3.13, 31.41], [4.38, 1.23, 31.38], [2.49, 1.23, 30.18], [4.33, 3.24, 28.7]], "relaxed_positions_A": [[2.37, 5.31, 6.56], [0.36, 5.14, 7.78], [3.7, 5.51, 7.95], [4.16, 7.29, 8.64], [0.05, 7.04, 8.81], [2.23, 5.33, 9.27], [5.36, 4.56, 8.53], [2.5, 2.35, 9.14], [0.01, 3.72, 9.64], [5.89, 7.57, 10.27], [2.05, 0.32, 9.94], [1.94, 3.7, 10.47], [5.74, 3.84, 10.44], [3.89, 3.81, 11.27], [3.84, 0.03, 11.56], [6.04, 5.47, 11.57], [1.6, 2.16, 11.76], [6.06, 2.16, 11.52], [1.57, 5.16, 11.84], [0.01, 7.57, 12.17], [3.77, 1.84, 13.01], [3.71, 5.73, 12.95], [0.01, 5.7, 13.02], [0.02, 1.87, 13.02], [0.0, 3.78, 13.86], [3.78, 3.78, 14.34], [1.55, 6.02, 14.34], [6.02, 1.55, 14.34], [1.55, 1.55, 14.34], [6.02, 6.02, 14.34], [3.78, 0.0, 14.82], [1.89, 3.78, 15.68], [5.68, 3.78, 15.68], [5.68, 0.0, 15.68], [1.89, 0.0, 15.68], [0.0, 7.57, 16.54], [7.57, 3.78, 17.01], [2.23, 1.55, 17.01], [5.34, 6.02, 17.01], [2.23, 6.02, 17.01], [5.34, 1.55, 17.01], [3.78, 3.78, 17.49], [0.0, 5.68, 18.35], [0.0, 1.89, 18.35], [3.78, 1.89, 18.35], [3.78, 5.68, 18.35], [3.78, 0.0, 19.21], [0.0, 7.57, 19.69], [5.34, 2.23, 19.69], [2.23, 5.34, 19.69], [5.34, 5.34, 19.69], [2.23, 2.23, 19.69], [0.0, 3.78, 20.17], [5.63, 0.07, 21.06], [1.94, 0.02, 21.02], [1.92, 3.77, 21.0], [5.65, 3.77, 21.01], [3.78, 3.78, 21.86], [3.76, 7.53, 22.46], [5.89, 5.32, 22.44], [1.61, 2.19, 22.27], [6.16, 2.22, 22.23], [1.62, 5.32, 22.48], [7.52, 7.47, 22.76], [3.5, 1.77, 24.07], [3.78, 5.5, 23.75], [7.51, 5.62, 23.56], [0.09, 1.85, 23.57], [0.09, 3.79, 24.37], [4.31, 3.78, 25.18], [6.06, 1.57, 24.85], [1.47, 1.26, 24.86], [6.78, 5.99, 25.47], [4.08, 7.24, 25.36], [6.23, 3.52, 26.23], [5.85, 0.05, 26.1], [6.21, 1.32, 27.53], [6.28, 5.02, 49.46], [0.6, 6.91, 48.03], [6.28, 6.91, 46.74], [0.6, 5.02, 46.74], [6.28, 5.02, 45.45], [0.61, 6.91, 44.05], [6.28, 5.02, 41.76], [0.61, 6.91, 40.38], [6.28, 6.91, 39.08], [0.61, 5.02, 39.08], [6.28, 5.02, 37.78], [0.61, 6.91, 36.39], [6.28, 5.02, 34.11], [0.59, 6.93, 32.72], [6.28, 6.9, 31.43], [0.61, 5.02, 31.46], [6.29, 5.02, 30.24], [0.61, 6.85, 28.7], [2.5, 5.02, 49.46], [4.39, 6.91, 48.03], [2.5, 6.91, 46.74], [4.39, 5.02, 46.74], [2.5, 5.02, 45.45], [4.39, 6.91, 44.05], [2.5, 5.02, 41.76], [4.39, 6.91, 40.38], [2.5, 6.91, 39.08], [4.39, 5.02, 39.08], [2.5, 5.02, 37.78], [4.39, 6.91, 36.39], [2.5, 5.02, 34.11], [4.4, 6.93, 32.72], [2.5, 6.92, 31.43], [4.38, 5.02, 31.45], [2.49, 5.03, 30.17], [4.4, 6.79, 28.68], [6.28, 1.24, 49.46], [0.6, 3.13, 48.03], [6.28, 3.13, 46.74], [0.6, 1.24, 46.74], [6.28, 1.24, 45.45], [0.61, 3.12, 44.05], [6.28, 1.23, 41.76], [0.61, 3.12, 40.38], [6.28, 3.12, 39.08], [0.61, 1.23, 39.08], [6.28, 1.23, 37.78], [0.61, 3.12, 36.39], [6.28, 1.23, 34.11], [0.59, 3.1, 32.71], [6.29, 3.13, 31.42], [0.63, 1.23, 31.39], [6.29, 1.2, 29.9], [0.64, 3.21, 28.68], [2.5, 1.24, 49.46], [4.39, 3.13, 48.03], [2.5, 3.13, 46.74], [4.39, 1.24, 46.74], [2.5, 1.24, 45.45], [4.39, 3.12, 44.05], [2.5, 1.23, 41.76], [4.39, 3.12, 40.38], [2.5, 3.12, 39.08], [4.39, 1.23, 39.08], [2.5, 1.23, 37.78], [4.39, 3.12, 36.39], [2.5, 1.23, 34.11], [4.41, 3.1, 32.7], [2.49, 3.12, 31.41], [4.37, 1.22, 31.38], [2.49, 1.22, 30.18], [4.33, 3.23, 28.72]], "largest_force_eV_per_A": 0.038}, "notes_on_the_results": {"known_limit": "Our DFT code often warns that a k-mesh, which is shifted off Γ, lacks the crystal's symmetry. For 107 bulk crystals with that warning, the HSE06 gaps were within 0.1 eV of VASP's. Its effect on the slabs is untested. ", "warnings": ["La₂Sn₂O₇'s bare levels, and so the dipole, are those of its partly filled plane, and may be far from a real surface's. So may the line-up, where the crystals hardly bond."]}, "run_times": ["structure search with the learned potential PET-MAD and D3 (149 atoms): 492 s on 16 vCPUs (AMD EPYC).", "r²SCAN+rVV10 potentials and edges of a bulk crystal in our DFT code, 2 runs (6 to 22 atoms): 4 to 7 s each on 16 vCPUs (AMD EPYC).", "HSE06 band edges of a bulk crystal in our DFT code (22 atoms): 20 s on 60 vCPUs (AMD EPYC).", "HSE06 band edges of a bulk crystal in our DFT code (6 atoms): 6 s on 16 vCPUs (AMD EPYC).", "r²SCAN+rVV10 relaxation of a slab in our DFT code, 8 runs (72 to 149 atoms): 53 to 966 s each on 16 vCPUs (Intel Xeon).", "r²SCAN+rVV10 single point of a slab in our DFT code, 7 runs (72 to 149 atoms): 58 to 846 s each on 16 vCPUs (AMD EPYC, Intel Xeon)."]}